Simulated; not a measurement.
{"series": "Adsorption of the monoaminosilanes on fluorinated anatase TiO₂(101), with 5.2 terminal F and 5.2 bridging F per nm²", "what_changes": "the amino group", "about": "These values are gathered from the members' own records, and the series may have further members that aren't given here. A pair of members is compared in the methods that have both. The methods disagree on it if two put it in opposite orders, each by more than any stated margin, and it's otherwise too close to tell if one is within that margin. Signs are counted likewise. A percentage is null where the mean size is within the margin. Agreement between methods doesn't show that they're right.", "quantities": [{"quantity": "adsorption energy, in eV", "methods_and_checks": ["Plane-wave PAW DFT, with one adsorbate in a periodic slab's cell. A learned potential proposed the poses, r²SCAN+rVV10 relaxed the best, and the other functionals took its lowest structure, which they relaxed again on metals and left as it was elsewhere, so another form may be lower in them. Each value is for the lowest structure found in which the adsorbate stays whole, counted from the clean slab and the free adsorbate, and is negative for binding. A member that reacted in every start, or in effect in its lowest structure, is missing. Reactions weren't searched for and no barrier was calculated, so a member with no remark on a lower product may be only metastable too. Members can also differ in their cell, as each one's coverage shows, and unlike surfaces in their slab's thickness and in how fully they're ended."], "members": [{"member": "SiH3(NMe2)", "note": "0.9 per nm²; no bond to the surface; its class is unchecked against measurements; its own record has a doubt", "r²SCAN+rVV10": -0.63, "rev-vdW-DF2": -0.62, "RPBE-D3": -0.65, "HSE06-D3": -0.45}, {"member": "SiH3(NiPr2)", "note": "0.9 per nm²; no bond to the surface; its class is unchecked against measurements; its own record has a doubt", "r²SCAN+rVV10": -0.83, "rev-vdW-DF2": -0.8, "RPBE-D3": -0.84, "HSE06-D3": -0.62}, {"member": "SiH3(NSi2H6)", "note": "0.9 per nm²; no bond to the surface; the search also met a lower product of a reaction, at -1.30 eV in r²SCAN+rVV10; that product may have a partly filled band, so its energy may depend more than usual on the coverage; its class is unchecked against measurements; its own record has a doubt", "r²SCAN+rVV10": -0.41, "rev-vdW-DF2": -0.34, "RPBE-D3": -0.43, "HSE06-D3": -0.59}], "agreement": {"margin": 0.05, "all methods": {"on_each_member's_sign": {"agree": 3, "disagree": 0}, "on_each_pair's_order": {"agree": 1, "disagree": 1, "too_close_to_tell": 1}}, "rev-vdW-DF2 against r²SCAN+rVV10": {"on_each_member's_sign": {"agree": 3, "disagree": 0}, "on_each_pair's_order": {"agree": 3, "disagree": 0}, "mean_difference": 0.0367, "mean_absolute_difference_as_percent_of_the_mean_size": 5.9, "mean_absolute_difference_in_changes_between_members_as_percent_of_their_mean_size": 14.3}, "RPBE-D3 against r²SCAN+rVV10": {"on_each_member's_sign": {"agree": 3, "disagree": 0}, "on_each_pair's_order": {"agree": 3, "disagree": 0}, "mean_difference": -0.0167, "mean_absolute_difference_as_percent_of_the_mean_size": 2.7, "mean_absolute_difference_in_changes_between_members_as_percent_of_their_mean_size": 2.4}, "HSE06-D3 against r²SCAN+rVV10": {"on_each_member's_sign": {"agree": 3, "disagree": 0}, "on_each_pair's_order": {"agree": 1, "disagree": 1, "too_close_to_tell": 1}, "mean_difference": 0.07, "mean_absolute_difference_as_percent_of_the_mean_size": 30.5, "mean_absolute_difference_in_changes_between_members_as_percent_of_their_mean_size": 92.9}}}]}